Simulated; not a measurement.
{"formula": "Y3PtAl5", "space_group": "P-62m", "property": "Bader charges", "method": {"name": "r²SCAN, with Bader's analysis of the density", "program": "our DFT code", "known_error": "In our tests on over 100 crystals, our DFT code's and VASP's mean charges of an element differed by 0.01 e in the median, and by about 0.3 e at most, in perchlorates, where our DFT code's match a calculation with all the electrons."}, "notes": ["Sites are numbered by element in the order of the structure's list, and are given only where an element's atoms differ by 0.05 e or more.", "A Bader charge is not an oxidation state: in a salt it's usually smaller, and in an alloy it also counts how the atoms share the space.", "Our own script averages the atoms' charges, and gives any maximum of the density on a bond between two like atoms of a non-metal or metalloid to those atoms.", "Electrons between the atoms, as in an electride, count as an atom's unless the density has a maximum there.", "The values leave out spin–orbit coupling."], "values": {"mean_charges_e": {"Y": 1.53, "Pt": -3.57, "Al": -0.21}, "charges_of_unlike_sites_e": {"Al1": -1.45, "Al2": 0.62}, "mean_basin_volumes_Å3": {"Y": 16.4, "Pt": 35.7, "Al": 20.0}}, "structure": {"cell": {"a": 7.029, "c": 4.326}, "sites": [["Y", "3f", 0.4136, 0, 0], ["Pt", "1a", 0, 0, 0], ["Al", "2d", "1/3", "2/3", 0.5], ["Al", "3g", 0.7685, 0, 0.5]], "relaxed_in": "r²SCAN", "starting_structure": "a guess, made by putting other elements into another crystal's structure, and relaxing or resizing it with learned potentials"}, "ground_state": {"method": "r²SCAN", "program": "our DFT code", "energy_above_hull_meV_per_atom": 0, "magnetic_order": "none"}, "run_times": {"this_property": ["Our DFT code, r²SCAN single point with Bader charges (9 atoms, 588 k-points): 22 s on 4 vCPUs (AMD EPYC)."]}}